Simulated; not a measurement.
{"formula": "ScVN2", "space_group": "P6_3/mmc", "property": "elastic stiffness", "method": {"name": "r²SCAN, from the stresses under strains of about 2% with the atoms relaxed, at 0 K", "program": "dft", "known_error": "In our tests of r²SCAN on semiconductors and insulators without moments, the bulk modulus was typically 6% from the measured one (167 crystals), and the shear modulus 4%, mostly too high (57). The strained cells have tetrahedra with Blöchl's correction."}, "notes": ["The constants are the independent ones, in Voigt's notation, with x along a and y in the plane of a and b.", "The first three moduli are a polycrystal's, as Hill's means of Reuss's and Voigt's bounds, and they give the sound speeds and the Debye temperature. The hydrostatic bulk modulus is a single crystal's, in the limit of zero pressure. The minimum conductivity is Cahill's estimate of what vibrations alone would carry in the same solid fully disordered, at high temperature, and isn't the crystal's.", "An elastically stable crystal can still have unstable vibrations."], "caution": "The crystal's structure or ground state is in some doubt; see the notes after the results.", "structure": {"cell": {"a": 2.96, "c": 10.203}, "sites": [["Sc", "2a", 0, 0, 0], ["V", "2c", "1/3", "2/3", 0.25], ["N", "4f", "1/3", "2/3", 0.6305]], "relaxed_in": "r²SCAN", "starting_structure": "a guess, made by putting other elements into another crystal's structure, and relaxing or resizing it with learned potentials"}, "values": {"bulk_modulus_GPa": 272, "shear_modulus_GPa": 197, "young_modulus_GPa": 477, "poisson_ratio": 0.21, "elastically_stable": true, "elastic_constants_GPa": {"C11": 527, "C12": 151, "C13": 118, "C33": 628, "C44": 186}, "density_g_per_cm3": 5.31, "hydrostatic_bulk_modulus_GPa": 272, "bulk_modulus_bounds_GPa": [272, 273], "shear_modulus_bounds_GPa": [196, 198], "universal_anisotropy_index": 0.06, "bulk_over_shear_modulus": 1.38, "young_moduli_along_x_y_z_GPa": [472, 472, 587], "linear_compressibilities_along_x_y_z_per_TPa": [1.28, 1.28, 1.11], "longitudinal_sound_speed_km_per_s": 10.0, "transverse_sound_speed_km_per_s": 6.09, "mean_sound_speed_km_per_s": 6.73, "debye_temperature_K": 940, "minimum_lattice_thermal_conductivity_W_per_m_K": 2.7}, "ground_state": {"method": "r²SCAN", "program": "dft", "energy_above_hull_meV_per_atom": 70, "magnetic_order": "none"}, "notes_on_the_results": {"notes": ["The remaining notes are on the crystal's structure and ground state.", "In r²SCAN, a gap as narrow as this crystal's is often half the real one, or less."]}, "run_times": {"this_property": ["r²SCAN relaxation in a fixed cell for the elastic constants, 4 runs (8 atoms, 3,703 k-points): from 9 s (3 steps) to 42 s (4 steps) on 16 vCPUs, summing to 77 s."]}}